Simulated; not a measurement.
{"series": "The Σ59 (7-13)[11-2] symmetric tilt boundary in fluorite crystals", "what_changes": "the crystal", "about": "These values are gathered from the members' own records, and the series may have further members that aren't given here. A pair of members is compared in the methods that have both. The methods disagree on it if two put it in opposite orders, each by more than any stated margin, and it's otherwise too close to tell if one is within that margin. Signs are counted likewise. A percentage is null where the mean size is within the margin. Agreement between methods doesn't show that they're right.", "quantities": [{"quantity": "the boundary's energy, in J/m²", "methods_and_checks": ["DFT at 0 K in the DFT code, on the lowest form that a search with potentials found, but for any that was set aside. r²SCAN relaxed it, and PBEsol and RPBE are single points, scaled to their own bulk volumes. The boundary has the crystal's own composition. The parted faces keep the boundary's repeat, with no larger reconstruction, and may keep part of the boundary. A larger repeat or a further search may find a weaker cut. Our energies of conducting compounds' boundaries have no lab check, as we found no usable measurement."], "members": [{"member": "CoSi2", "note": "So one of another composition may be lower. Few or none of the search's random starts led straight to this form, so a lower one may well exist.", "r²SCAN": 1.243, "PBEsol": 1.113, "RPBE": 0.99}, {"member": "NiSi2", "r²SCAN": 1.081, "PBEsol": 1.069, "RPBE": 0.905}], "agreement": {"margin": 0.02, "all methods": {"on_each_member's_sign": {"agree": 2, "disagree": 0}, "on_each_pair's_order": {"agree": 1, "disagree": 0}}, "PBEsol against r²SCAN": {"on_each_member's_sign": {"agree": 2, "disagree": 0}, "on_each_pair's_order": {"agree": 1, "disagree": 0}, "mean_difference": -0.071, "mean_absolute_difference_as_percent_of_the_mean_size": 6.1, "mean_absolute_difference_in_changes_between_members_as_percent_of_their_mean_size": 72.8}, "RPBE against r²SCAN": {"on_each_member's_sign": {"agree": 2, "disagree": 0}, "on_each_pair's_order": {"agree": 1, "disagree": 0}, "mean_difference": -0.215, "mean_absolute_difference_as_percent_of_the_mean_size": 18.5, "mean_absolute_difference_in_changes_between_members_as_percent_of_their_mean_size": 47.5}}}, {"quantity": "the work of separation, in J/m²", "methods_and_checks": ["DFT at 0 K in the DFT code, on the lowest form that a search with potentials found, but for any that was set aside. r²SCAN relaxed it, and PBEsol and RPBE are single points, scaled to their own bulk volumes. The boundary has the crystal's own composition. The parted faces keep the boundary's repeat, with no larger reconstruction, and may keep part of the boundary. A larger repeat or a further search may find a weaker cut. Our energies of conducting compounds' boundaries have no lab check, as we found no usable measurement."], "members": [{"member": "CoSi2", "note": "So one of another composition may be lower. Few or none of the search's random starts led straight to this form, so a lower one may well exist.", "r²SCAN": 3.15, "PBEsol": 3.36, "RPBE": 2.55}, {"member": "NiSi2", "r²SCAN": 1.82, "PBEsol": 2.06, "RPBE": 1.35}], "agreement": {"margin": 0.04, "all methods": {"on_each_member's_sign": {"agree": 2, "disagree": 0}, "on_each_pair's_order": {"agree": 1, "disagree": 0}}, "PBEsol against r²SCAN": {"on_each_member's_sign": {"agree": 2, "disagree": 0}, "on_each_pair's_order": {"agree": 1, "disagree": 0}, "mean_difference": 0.225, "mean_absolute_difference_as_percent_of_the_mean_size": 9.1, "mean_absolute_difference_in_changes_between_members_as_percent_of_their_mean_size": 2.3}, "RPBE against r²SCAN": {"on_each_member's_sign": {"agree": 2, "disagree": 0}, "on_each_pair's_order": {"agree": 1, "disagree": 0}, "mean_difference": -0.535, "mean_absolute_difference_as_percent_of_the_mean_size": 21.5, "mean_absolute_difference_in_changes_between_members_as_percent_of_their_mean_size": 9.8}}}, {"quantity": "the excess volume, in Å³/Å²", "methods_and_checks": ["DFT at 0 K in the DFT code, on the lowest form that a search with potentials found, but for any that was set aside. r²SCAN relaxed it, and PBEsol and RPBE are single points, scaled to their own bulk volumes. The boundary has the crystal's own composition. The parted faces keep the boundary's repeat, with no larger reconstruction, and may keep part of the boundary. A larger repeat or a further search may find a weaker cut. Our energies of conducting compounds' boundaries have no lab check, as we found no usable measurement."], "members": [{"member": "CoSi2", "note": "So one of another composition may be lower. Few or none of the search's random starts led straight to this form, so a lower one may well exist.", "r²SCAN": 0.07}, {"member": "NiSi2", "r²SCAN": 0.38}]}]}